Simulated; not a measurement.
{"formula": "Sr4Mg3F14", "space_group": "P-62m", "property": "infrared spectrum", "method": {"name": "r²SCAN, from the harmonic vibrations at Γ and the Born charges", "program": "dft", "known_error": "In our tests of r²SCAN on 200 measured infrared and Raman lines of 41 crystals, half of the frequencies were within 1.6% and nine in ten within 7%, soft ones worst, but no intensity was compared with a measurement."}, "notes": ["By symmetry, the optical modes are 6A1′ + 7E″, seen in Raman spectra alone; 7A2″, seen in infrared spectra alone; 13E′, seen in both Raman and infrared spectra; and 3A1″ + 4A2′, seen in neither.", "Only a few kinds of bond are examined in naming a mode's motion, so it may also stretch others.", "The lines are at their harmonic, transverse frequencies. Stability away from Γ wasn't calculated. Intensities are areas, averaged over directions and for a mole of the formula as it's written. A relative one has the largest as 100, and is null where symmetry forbids the line. Brackets give the direction of the field that is absorbed. Only the main shares of the kinetic energy are given.", "The remaining notes are on the crystal's structure and ground state.", "The gap of a halide in r²SCAN is typically 25 to 35% too narrow, by our tests."], "caution": "Some of these results are doubtful; see the notes after them.", "values": {"infrared_active_lines": 20, "strongest_line_cm-1": 216, "its_intensity_km_per_mol": 831, "total_intensity_km_per_mol": 5036, "highest_polar_longitudinal_frequency_cm-1": 580, "lines": [{"frequency_cm-1": 70, "symmetry": "A1″", "relative_intensity": null, "raman_active": false, "kinetic_energy": "F 52%, Sr 48%"}, {"frequency_cm-1": 99, "symmetry": "A1″", "relative_intensity": null, "raman_active": false, "kinetic_energy": "Sr 51%, F 49%"}, {"frequency_cm-1": 108, "symmetry": "E″", "relative_intensity": null, "raman_active": true, "kinetic_energy": "Sr 74%, F 25%"}, {"frequency_cm-1": 111, "symmetry": "A2″ (∥ c)", "relative_intensity": 18, "raman_active": false, "kinetic_energy": "Sr 81%, F 18%"}, {"frequency_cm-1": 113, "symmetry": "E′ (⊥ c)", "relative_intensity": 98, "raman_active": true, "kinetic_energy": "F 70%, Sr 21%"}, {"frequency_cm-1": 127, "symmetry": "E′ (⊥ c)", "relative_intensity": 11, "raman_active": true, "kinetic_energy": "Sr 41%, F 32%, Mg 27%"}, {"frequency_cm-1": 127, "symmetry": "A2″ (∥ c)", "relative_intensity": 6, "raman_active": false, "kinetic_energy": "F 65%, Sr 29%"}, {"frequency_cm-1": 131, "symmetry": "A2′", "relative_intensity": null, "raman_active": false, "kinetic_energy": "F 99%"}, {"frequency_cm-1": 153, "symmetry": "E′ (⊥ c)", "relative_intensity": 0, "raman_active": true, "kinetic_energy": "Sr 80%, F 17%"}, {"frequency_cm-1": 172, "symmetry": "A1′", "relative_intensity": null, "raman_active": true, "kinetic_energy": "F 51%, Mg 48%"}, {"frequency_cm-1": 173, "symmetry": "E′ (⊥ c)", "relative_intensity": 4, "raman_active": true, "kinetic_energy": "Sr 72%, F 16%"}, {"frequency_cm-1": 180, "symmetry": "E″", "relative_intensity": null, "raman_active": true, "kinetic_energy": "F 78%, Sr 22%"}, {"frequency_cm-1": 198, "symmetry": "E″", "relative_intensity": null, "raman_active": true, "kinetic_energy": "F 99%"}, {"frequency_cm-1": 200, "symmetry": "A2′", "relative_intensity": null, "raman_active": false, "kinetic_energy": "F 96%"}, {"frequency_cm-1": 200, "symmetry": "A2″ (∥ c)", "relative_intensity": 13, "raman_active": false, "kinetic_energy": "F 84%"}, {"frequency_cm-1": 200, "symmetry": "E′ (⊥ c)", "relative_intensity": 16, "raman_active": true, "kinetic_energy": "F 75%, Sr 17%"}, {"frequency_cm-1": 207, "symmetry": "E″", "relative_intensity": null, "raman_active": true, "kinetic_energy": "F 61%, Mg 38%"}, {"frequency_cm-1": 216, "symmetry": "A1′", "relative_intensity": null, "raman_active": true, "kinetic_energy": "Sr 86%"}, {"frequency_cm-1": 216, "symmetry": "E′ (⊥ c)", "relative_intensity": 100, "raman_active": true, "kinetic_energy": "F 86%"}, {"frequency_cm-1": 223, "symmetry": "A1′", "relative_intensity": null, "raman_active": true, "kinetic_energy": "F 62%, Mg 32%"}, {"frequency_cm-1": 246, "symmetry": "E″", "relative_intensity": null, "raman_active": true, "kinetic_energy": "F 100%"}, {"frequency_cm-1": 257, "symmetry": "A2″ (∥ c)", "relative_intensity": 21, "raman_active": false, "kinetic_energy": "F 81%, Sr 16%"}, {"frequency_cm-1": 267, "symmetry": "E′ (⊥ c)", "relative_intensity": 4, "raman_active": true, "kinetic_energy": "F 96%"}, {"frequency_cm-1": 273, "symmetry": "A1″", "relative_intensity": null, "raman_active": false, "kinetic_energy": "F 100%"}, {"frequency_cm-1": 281, "symmetry": "A2″ (∥ c)", "relative_intensity": 44, "raman_active": false, "kinetic_energy": "F 84%"}, {"frequency_cm-1": 285, "symmetry": "E′ (⊥ c)", "relative_intensity": 19, "raman_active": true, "kinetic_energy": "F 88%"}, {"frequency_cm-1": 295, "symmetry": "E″", "relative_intensity": null, "raman_active": true, "kinetic_energy": "F 96%"}, {"frequency_cm-1": 297, "symmetry": "A2′", "relative_intensity": null, "raman_active": false, "kinetic_energy": "F 97%"}, {"frequency_cm-1": 335, "symmetry": "E′ (⊥ c)", "relative_intensity": 25, "raman_active": true, "kinetic_energy": "F 63%, Mg 31%"}, {"frequency_cm-1": 345, "symmetry": "A2″ (∥ c)", "relative_intensity": 0, "raman_active": false, "kinetic_energy": "F 93%"}, {"frequency_cm-1": 348, "symmetry": "A1′", "relative_intensity": null, "raman_active": true, "kinetic_energy": "F 91%"}, {"frequency_cm-1": 358, "symmetry": "E′ (⊥ c)", "relative_intensity": 10, "raman_active": true, "kinetic_energy": "F 98%", "motion": "stretches Mg–F"}, {"frequency_cm-1": 408, "symmetry": "E′ (⊥ c)", "relative_intensity": 56, "raman_active": true, "kinetic_energy": "F 61%, Mg 38%", "motion": "stretches Mg–F"}, {"frequency_cm-1": 416, "symmetry": "A1′", "relative_intensity": null, "raman_active": true, "kinetic_energy": "F 91%", "motion": "stretches Mg–F"}, {"frequency_cm-1": 446, "symmetry": "A1′", "relative_intensity": null, "raman_active": true, "kinetic_energy": "F 92%", "motion": "stretches Mg–F"}, {"frequency_cm-1": 479, "symmetry": "E″", "relative_intensity": null, "raman_active": true, "kinetic_energy": "Mg 58%, F 41%", "motion": "stretches Mg–F"}, {"frequency_cm-1": 484, "symmetry": "E′ (⊥ c)", "relative_intensity": 17, "raman_active": true, "kinetic_energy": "F 94%", "motion": "stretches Mg–F"}, {"frequency_cm-1": 497, "symmetry": "A2′", "relative_intensity": null, "raman_active": false, "kinetic_energy": "Mg 91%", "motion": "stretches Mg–F"}, {"frequency_cm-1": 499, "symmetry": "A2″ (∥ c)", "relative_intensity": 92, "raman_active": false, "kinetic_energy": "Mg 64%, F 35%", "motion": "stretches Mg–F"}, {"frequency_cm-1": 525, "symmetry": "E′ (⊥ c)", "relative_intensity": 55, "raman_active": true, "kinetic_energy": "F 65%, Mg 35%", "motion": "stretches Mg–F"}]}, "structure": {"cell": {"a": 6.674, "c": 7.169}, "sites": [["Sr", "2c", "1/3", "2/3", 0], ["Sr", "2e", 0, 0, 0.2377], ["Mg", "3g", 0.4619, 0, 0.5], ["F", "2d", "1/3", "2/3", 0.5], ["F", "3f", 0.7345, 0, 0], ["F", "3g", 0.7571, 0, 0.5], ["F", "6i", 0.3928, 0, 0.2369]], "relaxed_in": "r²SCAN", "starting_structure": "a guess, made by putting other elements into another crystal's structure, and relaxing or resizing it with learned potentials"}, "ground_state": {"method": "r²SCAN", "program": "dft", "energy_above_hull_meV_per_atom": 25, "magnetic_order": "none"}, "notes_on_the_results": {"notes": ["The second strongest line, at 113 cm⁻¹, is 98% as strong as the strongest, so a small error could make them change places.", "The Born charges, as means over directions and each element's atoms, are 2.41 for Sr, 2.04 for Mg and −1.12 for F. A line's dipole needn't follow from the mean Born charges, since their principal values run from −1.39 to −0.83 for F."]}, "run_times": {"this_property": ["r²SCAN DFPT Γ-point phonons, permittivity and Born charges with their ground state (21 atoms, 4×4×4 k-mesh, further k-points of its own for the field's response): 32 s on 16 vCPUs (AMD EPYC)."]}}